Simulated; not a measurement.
{"series": "Defects on a site of O in bixbyite Y2O3, at the charge -1", "what_changes": "the guest", "about": "These values are gathered from the members' own records, and the series may have further members that aren't given here. A pair of members is compared in the methods that have both. The methods disagree on it if two put it in opposite orders, each by more than any stated margin, and it's otherwise too close to tell if one is within that margin. Signs are counted likewise. A percentage is null where the mean size is within the margin. Agreement between methods doesn't show that they're right.", "quantities": [{"quantity": "the relaxation volume with the Fermi level tied to the valence band's edge, in Å³", "methods_and_checks": ["Plane-wave PAW DFT, from supercells' stresses, with each method on its own lattice. Against measurements, and as a share of their mean size, HSE06 missed the volumes of 12 dopants in Si, Ge, GaAs and diamond by 20% on average, the pressure shifts of 16 levels in Si, Ge, GaAs and InP by 19%, and the traceless dipoles of 6 defects in Si and diamond by 26%, with every clear sign right. Most of those levels' shifts are largely the band's own. No other host was checked, and so no oxide or nitride."], "members": [{"member": "Cl on a site of O", "HSE06": 16.8, "DD-r²SCAN": 16.6, "r²SCAN": 16.7}, {"member": "F on a site of O", "HSE06": 6.2, "DD-r²SCAN": 5.9, "r²SCAN": 6.0}, {"member": "N on a site of O", "HSE06": 4.0, "DD-r²SCAN": 4.0, "r²SCAN": 4.0}], "agreement": {"margin": 0.7, "all methods": {"on_each_member's_sign": {"agree": 3, "disagree": 0}, "on_each_pair's_order": {"agree": 3, "disagree": 0}}, "DD-r²SCAN against HSE06": {"on_each_member's_sign": {"agree": 3, "disagree": 0}, "on_each_pair's_order": {"agree": 3, "disagree": 0}, "mean_difference": -0.167, "mean_absolute_difference_as_percent_of_the_mean_size": 1.9, "mean_absolute_difference_in_changes_between_members_as_percent_of_their_mean_size": 2.3}, "r²SCAN against HSE06": {"on_each_member's_sign": {"agree": 3, "disagree": 0}, "on_each_pair's_order": {"agree": 3, "disagree": 0}, "mean_difference": -0.1, "mean_absolute_difference_as_percent_of_the_mean_size": 1.1, "mean_absolute_difference_in_changes_between_members_as_percent_of_their_mean_size": 1.6}}}]}